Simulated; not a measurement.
{"formula": "Sr2Pd8P", "space_group": "Amm2", "property": "plasma frequency and Fermi velocity", "method": {"name": "r²SCAN", "program": "The DFT code and BoltzTraP2 26.3.1", "known_error": "In our tests on 28 metals, its plasma frequencies missed the measured ones by 13% in the median and were mostly too high, most of all in the magnets Fe and FeSn, at 1.7 and 2.6 times the measured."}, "notes": ["BoltzTraP2 interpolated the bands from 456 irreducible k-points. The sums over the Fermi surface are at 300 K, without spin–orbit coupling. The plasma frequency is Drude's, unscreened. All electrons are taken to have one mean free path λ, which isn't calculated. Correlations that make electrons heavier are left out."], "structure": {"cell": {"a": 4.335, "b": 17.748, "c": 5.322}, "sites": [["Sr", "4d", 0, 0.1207, 0], ["Pd", "2a", 0, 0, 0.4881], ["Pd", "2b", 0.5, 0, 0.8652], ["Pd", "4d", 0, 0.2051, 0.4985], ["Pd", "4e", 0.5, 0.1115, 0.4988], ["Pd", "4e", 0.5, 0.2505, 0.2499], ["P", "2b", 0.5, 0, 0.2939]], "relaxed_in": "r²SCAN", "starting_structure": "a guess, made by putting other elements into another crystal's structure, and relaxing or resizing it with learned potentials"}, "values": {"plasma_frequency_eV": 3.1, "rms_fermi_velocity_1e5_m_per_s": 4.04, "resistivity_times_mean_free_path_1e-16_ohm_m2": 22.0, "lowest_plasma_frequency_eV": 1.94, "highest_plasma_frequency_eV": 3.64, "resistivity_times_mean_free_path_along_best_axis_1e-16_ohm_m2": 15.7, "resistivity_times_mean_free_path_along_worst_axis_1e-16_ohm_m2": 50.0}, "ground_state": {"method": "r²SCAN", "program": "dft", "energy_above_hull_meV_per_atom": 0, "magnetic_order": "none"}, "notes_on_the_results": {"notes": ["The plasma frequency is 3.64 eV along a, 3.45 along c and 1.94 along b, with a root mean square of 3.10. On their own k-mesh, these sums have 0.42 states per eV and atom at the Fermi level.", "The resistivity times λ is 15.7 × 10⁻¹⁶ Ω m² along a, 18.9 along c and 50.0 along b, with a harmonic mean of 22.0."]}, "run_times": {"this_property": ["r²SCAN single point with band energies, 5 runs (11 atoms, 240 k-points): from 16 s (bands at 79 k-points) to 41 s (bands at 320 k-points) on 16 vCPUs (AMD EPYC), summing to 2.4 min.", "BoltzTraP2, band interpolation and Boltzmann transport, 3 runs (11 atoms): from 3 s (5 bands, 79 irreducible k-points) to 5 s (6 bands, 456 irreducible k-points) on 4 vCPUs (AMD EPYC), summing to 11 s.", "Together these used 39 vCPU-minutes."]}}